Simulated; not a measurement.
{"series": "Diffusion of Zn along interfaces of Ru (hcp)", "what_changes": "the liner or cap", "about": "These values are gathered from the members' own records, and the series may have further members that aren't given here. A pair of members is compared in the methods that have both. The methods disagree on it if two put it in opposite orders, each by more than any stated margin, and it's otherwise too close to tell if one is within that margin. Signs are counted likewise. A percentage is null where the mean size is within the margin. Agreement between methods doesn't show that they're right.", "quantities": [{"quantity": "activation energy in the easiest direction, in eV", "methods_and_checks": ["r²SCAN forms and saddles in the DFT code, from a learned potential's search, with the other methods as single points on those structures, scaled to their own lattices. They're at 0 K, with one defect in a small periodic cell. Each activation energy counts from the lowest state in its own cell, so an interface that binds the mover can have a higher one than the crystal and still carry more. H, B, C, N and O were made to travel only as interstitials. Guests weren't tried inside the liner or cap. This sort missed its lab check, of activation energies along wires' interfaces. Differences between liners or caps were off by 0.39 eV, or 128% of their measured size. Real liners and caps are often amorphous, and ours are crystals."], "members": [{"member": "coincidence interface of Ru(0001) with N-terminated TiN(111)", "r²SCAN": 3.13, "PBEsol": 3.63, "RPBE": 2.92}, {"member": "coincidence interface of Ru(0001) with O-terminated α-quartz SiO2(0001)", "note": "For Zn as an interstitial, or on a site beside an interstitial Ru atom, at the interface: in this narrow cell it can travel through its periodic image, by a closed row of displaced atoms or by leaving a part of itself behind, which is no lone defect's route. Such forms, and the hops whose proposed paths do so, were set aside. For Zn as an interstitial, or on a site beside an interstitial Ru atom, at the interface: the host can rebuild around it into a structure that is 0.41 eV lower in r²SCAN, at the relaxations' settings. That was set aside, so its forms here are only metastable, and a route through rebuilt ones might have a lower top.", "PBEsol": 1.2, "RPBE": 1.26}, {"member": "coincidence interface of Ru(0001) with Si-terminated 3C-SiC(111)", "r²SCAN": 3.64, "PBEsol": 3.64, "RPBE": 3.45}, {"member": "coincidence interface of Ru(0001) with Ta-terminated WC-type TaN(0001)", "r²SCAN": 3.62, "PBEsol": 3.95, "RPBE": 3.43}, {"member": "coincidence interface of Ru(0001) with Ti-terminated TiN(111)", "r²SCAN": 3.61, "PBEsol": 3.83, "RPBE": 3.35}, {"member": "coincidence interface of Ru(0001) with β-Si3N4(0001)", "r²SCAN": 2.95, "PBEsol": 3.08, "RPBE": 2.89}]}, {"quantity": "segregation energy of the lowest state, in eV (negative where it's bound)", "methods_and_checks": ["r²SCAN forms and saddles in the DFT code, from a learned potential's search, with the other methods as single points on those structures, scaled to their own lattices. They're at 0 K, with one defect in a small periodic cell. Each activation energy counts from the lowest state in its own cell, so an interface that binds the mover can have a higher one than the crystal and still carry more. H, B, C, N and O were made to travel only as interstitials. Guests weren't tried inside the liner or cap. This sort missed its lab check, of activation energies along wires' interfaces. Differences between liners or caps were off by 0.39 eV, or 128% of their measured size. Real liners and caps are often amorphous, and ours are crystals."], "members": [{"member": "coincidence interface of Ru(0001) with N-terminated TiN(111)"}, {"member": "coincidence interface of Ru(0001) with O-terminated α-quartz SiO2(0001)", "note": "For Zn as an interstitial, or on a site beside an interstitial Ru atom, at the interface: in this narrow cell it can travel through its periodic image, by a closed row of displaced atoms or by leaving a part of itself behind, which is no lone defect's route. Such forms, and the hops whose proposed paths do so, were set aside. For Zn as an interstitial, or on a site beside an interstitial Ru atom, at the interface: the host can rebuild around it into a structure that is 0.41 eV lower in r²SCAN, at the relaxations' settings. That was set aside, so its forms here are only metastable, and a route through rebuilt ones might have a lower top.", "r²SCAN": -1.34, "PBEsol": -1.23}, {"member": "coincidence interface of Ru(0001) with Si-terminated 3C-SiC(111)"}, {"member": "coincidence interface of Ru(0001) with Ta-terminated WC-type TaN(0001)"}, {"member": "coincidence interface of Ru(0001) with Ti-terminated TiN(111)"}, {"member": "coincidence interface of Ru(0001) with β-Si3N4(0001)"}]}, {"quantity": "activation energy in the easiest direction less the perfect crystal's, in eV", "methods_and_checks": ["r²SCAN forms and saddles in the DFT code, from a learned potential's search, with the other methods as single points on those structures, scaled to their own lattices. They're at 0 K, with one defect in a small periodic cell. Each activation energy counts from the lowest state in its own cell, so an interface that binds the mover can have a higher one than the crystal and still carry more. H, B, C, N and O were made to travel only as interstitials. Guests weren't tried inside the liner or cap. This sort missed its lab check, of activation energies along wires' interfaces. Differences between liners or caps were off by 0.39 eV, or 128% of their measured size. Real liners and caps are often amorphous, and ours are crystals."], "members": [{"member": "coincidence interface of Ru(0001) with N-terminated TiN(111)", "r²SCAN": -1.58, "PBEsol": -1.36, "RPBE": -1.49}, {"member": "coincidence interface of Ru(0001) with O-terminated α-quartz SiO2(0001)", "note": "For Zn as an interstitial, or on a site beside an interstitial Ru atom, at the interface: in this narrow cell it can travel through its periodic image, by a closed row of displaced atoms or by leaving a part of itself behind, which is no lone defect's route. Such forms, and the hops whose proposed paths do so, were set aside. For Zn as an interstitial, or on a site beside an interstitial Ru atom, at the interface: the host can rebuild around it into a structure that is 0.41 eV lower in r²SCAN, at the relaxations' settings. That was set aside, so its forms here are only metastable, and a route through rebuilt ones might have a lower top.", "r²SCAN": -3.49, "PBEsol": -3.79, "RPBE": -3.14}, {"member": "coincidence interface of Ru(0001) with Si-terminated 3C-SiC(111)", "r²SCAN": -1.07, "PBEsol": -1.35, "RPBE": -0.96}, {"member": "coincidence interface of Ru(0001) with Ta-terminated WC-type TaN(0001)", "r²SCAN": -1.09, "PBEsol": -1.03, "RPBE": -0.98}, {"member": "coincidence interface of Ru(0001) with Ti-terminated TiN(111)", "r²SCAN": -1.11, "PBEsol": -1.15, "RPBE": -1.06}, {"member": "coincidence interface of Ru(0001) with β-Si3N4(0001)", "r²SCAN": -1.76, "PBEsol": -1.9, "RPBE": -1.52}], "agreement": {"margin": 0.05, "all methods": {"on_each_member's_sign": {"agree": 6, "disagree": 0}, "on_each_pair's_order": {"agree": 10, "disagree": 1, "too_close_to_tell": 4}}, "PBEsol against r²SCAN": {"on_each_member's_sign": {"agree": 6, "disagree": 0}, "on_each_pair's_order": {"agree": 11, "disagree": 0, "too_close_to_tell": 4}, "mean_difference": -0.08, "mean_absolute_difference_as_percent_of_the_mean_size": 10.3, "mean_absolute_difference_in_changes_between_members_as_percent_of_their_mean_size": 25.5}, "RPBE against r²SCAN": {"on_each_member's_sign": {"agree": 6, "disagree": 0}, "on_each_pair's_order": {"agree": 11, "disagree": 0, "too_close_to_tell": 4}, "mean_difference": 0.158, "mean_absolute_difference_as_percent_of_the_mean_size": 9.4, "mean_absolute_difference_in_changes_between_members_as_percent_of_their_mean_size": 13.4}}}, {"quantity": "activation energy of that mover's dilute flux in the easiest direction less the perfect crystal's, in eV (with the segregation energy counted)", "methods_and_checks": ["r²SCAN forms and saddles in the DFT code, from a learned potential's search, with the other methods as single points on those structures, scaled to their own lattices. They're at 0 K, with one defect in a small periodic cell. Each activation energy counts from the lowest state in its own cell, so an interface that binds the mover can have a higher one than the crystal and still carry more. H, B, C, N and O were made to travel only as interstitials. Guests weren't tried inside the liner or cap. This sort missed its lab check, of activation energies along wires' interfaces. Differences between liners or caps were off by 0.39 eV, or 128% of their measured size. Real liners and caps are often amorphous, and ours are crystals."], "members": [{"member": "coincidence interface of Ru(0001) with N-terminated TiN(111)", "r²SCAN": -2.46, "PBEsol": -2.22, "RPBE": -2.33}, {"member": "coincidence interface of Ru(0001) with O-terminated α-quartz SiO2(0001)", "note": "For Zn as an interstitial, or on a site beside an interstitial Ru atom, at the interface: in this narrow cell it can travel through its periodic image, by a closed row of displaced atoms or by leaving a part of itself behind, which is no lone defect's route. Such forms, and the hops whose proposed paths do so, were set aside. For Zn as an interstitial, or on a site beside an interstitial Ru atom, at the interface: the host can rebuild around it into a structure that is 0.41 eV lower in r²SCAN, at the relaxations' settings. That was set aside, so its forms here are only metastable, and a route through rebuilt ones might have a lower top.", "r²SCAN": -4.83, "PBEsol": -5.01, "RPBE": -4.27}, {"member": "coincidence interface of Ru(0001) with Si-terminated 3C-SiC(111)", "r²SCAN": -1.8, "PBEsol": -2.03, "RPBE": -1.67}, {"member": "coincidence interface of Ru(0001) with Ta-terminated WC-type TaN(0001)", "r²SCAN": -1.66, "PBEsol": -1.64, "RPBE": -1.47}, {"member": "coincidence interface of Ru(0001) with Ti-terminated TiN(111)", "r²SCAN": -1.63, "PBEsol": -1.76, "RPBE": -1.56}, {"member": "coincidence interface of Ru(0001) with β-Si3N4(0001)", "r²SCAN": -2.9, "PBEsol": -3.12, "RPBE": -2.65}], "agreement": {"margin": 0.05, "all methods": {"on_each_member's_sign": {"agree": 6, "disagree": 0}, "on_each_pair's_order": {"agree": 14, "disagree": 0, "too_close_to_tell": 1}}, "PBEsol against r²SCAN": {"on_each_member's_sign": {"agree": 6, "disagree": 0}, "on_each_pair's_order": {"agree": 14, "disagree": 0, "too_close_to_tell": 1}, "mean_difference": -0.0833, "mean_absolute_difference_as_percent_of_the_mean_size": 6.7, "mean_absolute_difference_in_changes_between_members_as_percent_of_their_mean_size": 15.3}, "RPBE against r²SCAN": {"on_each_member's_sign": {"agree": 6, "disagree": 0}, "on_each_pair's_order": {"agree": 14, "disagree": 0, "too_close_to_tell": 1}, "mean_difference": 0.222, "mean_absolute_difference_as_percent_of_the_mean_size": 8.7, "mean_absolute_difference_in_changes_between_members_as_percent_of_their_mean_size": 14.1}}}]}